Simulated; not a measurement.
{"property": "how strain changes a point defect's energies", "host": "wurtzite AlN", "formula": "AlN", "defect": "Si on a site of Al", "symbol": "Si_Al", "method": "Plane-wave PAW DFT, in a supercell of 160 sites with one k-point away from Γ, Gaussian smearing of 0.01 eV and no symmetry, at 0 K and without vibrations, dispersion or spin–orbit coupling. Each charge starts from its own lowest site, structure and spin, which a search of many sites, rebonded shapes and random moves had found in r²SCAN and HSE06, without strain and with an older build. HSE06 relaxed the atoms to 0.005 eV/Å without strain, and to 0.01 at each strain of the series. DD-r²SCAN and r²SCAN each moved the atoms again, without strain. Each method has its own lattice and elastic constants, and its cutoff's middle is 510 eV in HSE06, 570 eV in DD-r²SCAN and 570 eV in r²SCAN. DD-r²SCAN is a dielectric-dependent global hybrid on r²SCAN, whose 23.6% of exact exchange is the inverse of r²SCAN's optical permittivity. G₀W₀ gives only the slope of the host's gap, on r²SCAN's orbitals and lattice and among 6×6×2 k-points, and warned that its gap or screening isn't converged. Each relaxed cell was searched for lower electronic states. A strained one starts from the unstrained structure and magnetic order, so another form may come lower under strain. Dipoles come from the stress less the perfect supercell's, averaged over the defect's own symmetry. Charged formation energies have Kumagai and Oba's correction, with r²SCAN's static permittivity and its slope in the strain. Their dipoles take the band edge's own slope, in place of the program's estimated offset.", "known_error": "Against measurements, and as a share of their mean size, HSE06 missed the volumes of 12 dopants in Si, Ge, GaAs and diamond by 20% on average, the pressure shifts of 16 levels in Si, Ge, GaAs and InP by 19%, and the traceless dipoles of 6 defects in Si and diamond by 26%, with every clear sign right. Most of those levels' shifts are largely the band's own. No other host was checked, and so no oxide or nitride.", "definitions": "Strain and stress are positive in tension. The conventional cell's a lies along x and its b in the plane of x and y, and tensors are listed as xx, yy, zz, yz, xz and xy. The elastic dipole is minus the formation energy's slope in the strain, with the atoms' chemical potentials fixed. The relaxation volume is that energy's slope in the pressure, where 1 Å³ is 6.24 meV/GPa. It's the crystal's change of volume at a fixed number of sites. An atom's listed neighbours are only its nearest, and may leave out bonds that are over about a tenth longer. A charged defect's values depend on where its electrons go, and have the Fermi level tied to the valence band's top unless they name the conduction band. Where a strain splits either edge, dipoles and slopes take its mean, while the series takes the highest valence state and the lowest conduction one. Under biaxial strain the crystal is a film on the named plane with a free face, and under uniaxial stress a bar along the named direction with free sides, both by linear elasticity. Slopes are for the printed orientation under each equivalent plane or direction. The series takes at each sign the one that lowers the energy most, as if the defect could turn. Each charge is oriented and turned by itself, so the difference of two charges' printed slopes needn't be a level's. The values hold only for the printed form and its copies under the host's symmetry. Any form on an unlike site or along an unlike bond (basal instead of along c, or the reverse) wasn't strained, though it can lie close in energy and have slopes of the other sign.", "notes": [], "host_crystal": {"space_group": "P6_3mc", "a_b_c_Å": {"HSE06": [3.105, 3.105, 4.968], "DD-r²SCAN": [3.094, 3.094, 4.951], "r²SCAN": [3.107, 3.107, 4.979]}, "volume_per_atom_Å3": {"HSE06": 10.37, "DD-r²SCAN": 10.26, "r²SCAN": 10.41}, "bulk_modulus_GPa": {"HSE06": 212, "DD-r²SCAN": 220, "r²SCAN": 210}, "elastic_constants_in_HSE06_GPa": {"C11": 406, "C12": 140, "C13": 110, "C33": 381, "C44": 123, "C66": 133}, "band_gap_eV": {"HSE06": 5.62, "DD-r²SCAN": 6.79, "r²SCAN": 4.91}, "gap_under_pressure_meV_per_GPa": {"HSE06": 43.7, "DD-r²SCAN": 43.8, "r²SCAN": 42.1, "G₀W₀": 47.5}, "dipole_to_add_per_unit_charge_for_the_conduction_band_in_HSE06_eV": [12.2, 12.2, 4.4, 0.0, 0.0, 0.0]}, "states": [{"charge": 1, "net_spin_μB": 0, "structure_in_HSE06": {"point_group_within_0.1_Å": "3m", "in_words": "One Si has 4 N at 1.77 to 1.78 Å, and lies on a site of Al, which in the perfect crystal has 4 neighbours at a mean 1.89 Å.", "nearest_atoms_Å": ["Si 0.00 0.00 0.00", "N 0.00 -1.68 -0.56", "N -1.46 0.84 -0.56", "N 0.00 0.00 1.78", "N 1.46 0.84 -0.56"]}, "Bader_charges_and_volumes_in_HSE06": "Si +3.13 e and 3.4 Å³; the perfect host's Al +2.48 e and 3.7 Å³; the perfect host's N -2.48 e and 17.0 Å³", "elastic_dipole_eV": {"HSE06": [-8.3, -8.3, 1.8, 0.0, 0.0, 0.0], "DD-r²SCAN": [-8.5, -8.5, 1.8, 0.0, 0.0, 0.0], "r²SCAN": [-8.0, -8.0, 2.1, 0.0, 0.0, 0.0]}, "relaxation_volume_Å3": {"HSE06": -3.4, "DD-r²SCAN": -3.4, "r²SCAN": -3.2}, "relaxation_volume_with_the_Fermi_level_at_the_conduction_band_Å3": {"HSE06": 3.6, "DD-r²SCAN": 3.6, "r²SCAN": 3.5}, "slopes_of_the_formation_energy": {"meV_per_%_of_biaxial_strain": {"(0 0 1)": {"HSE06": 176, "DD-r²SCAN": 181, "r²SCAN": 172}}, "meV_per_%_of_strain_under_uniaxial_stress": {"[1 0 0], [1 1 0], [0 1 0]": {"HSE06": 62, "DD-r²SCAN": 64, "r²SCAN": 61}}}}, {"charge": -1, "net_spin_μB": 0, "structure_in_HSE06": {"point_group_within_0.1_Å": "m", "in_words": "One Si has 3 N at 1.80 to 1.81 Å and 2 Al at 2.45 Å, and lies 0.63 Å from a site of Al, which in the perfect crystal has 4 neighbours at a mean 1.89 Å.", "nearest_atoms_Å": ["Si 0.00 0.00 0.00", "N 0.96 -1.28 -0.83", "N -0.62 1.47 -0.83", "N -0.52 -0.30 1.71", "Al 2.44 -0.18 -0.12", "Al 1.07 2.21 -0.12"]}, "Bader_charges_and_volumes_in_HSE06": "Si +1.66 e and 8.5 Å³", "elastic_dipole_eV": {"HSE06": [6.9, 4.8, 1.6, 1.0, 1.7, 1.8], "DD-r²SCAN": [7.2, 4.9, 1.8, 1.1, 2.0, 2.0], "r²SCAN": [7.0, 4.8, 1.7, 1.1, 1.9, 1.9]}, "relaxation_volume_Å3": {"HSE06": 3.2, "DD-r²SCAN": 3.2, "r²SCAN": 3.3}, "relaxation_volume_with_the_Fermi_level_at_the_conduction_band_Å3": {"HSE06": -3.8, "DD-r²SCAN": -3.8, "r²SCAN": -3.4}, "slopes_of_the_formation_energy": {"meV_per_%_of_biaxial_strain": {"(0 0 1)": {"HSE06": -108, "DD-r²SCAN": -111, "r²SCAN": -108}}, "meV_per_%_of_strain_under_uniaxial_stress": {"[1 0 0], [1 1 0]": {"HSE06": -52, "DD-r²SCAN": -55, "r²SCAN": -53}, "[0 1 0]": {"HSE06": -11, "DD-r²SCAN": -10, "r²SCAN": -10}}}}], "levels": [{"transition": "(+1/-1)", "notes": ["In r²SCAN it lies outside the gap."], "above_the_valence_band_eV": {"HSE06": 5.53, "DD-r²SCAN": 6.16, "r²SCAN": 4.95}, "growth_of_its_distance_from_the_valence_band_meV_per_GPa": {"HSE06": 21, "DD-r²SCAN": 21, "r²SCAN": 20}, "growth_of_its_distance_from_the_conduction_band_meV_per_GPa": {"HSE06": 23, "DD-r²SCAN": 23, "r²SCAN": 22}}], "agreement_of_the_methods": "Each of the defect's volumes and slopes has 3 methods. Of the 11 that aren't close to zero, they agree on every sign, and their range is a median 5% of the largest size. They agree on the order of the charges' volumes.", "series_in_HSE06": {"hydrostatic_pressure": {"volume_change_%": [-1.5, 0.0, 1.5], "pressure_GPa": [3.27, 0.0, -3.08], "band_gap_eV": [5.761, 5.623, 5.485], "charge_+1": {"change_in_formation_energy_meV": [-67, 0, 66], "the_same_at_the_conduction_band_meV": [71, 0, -71], "mean_distance_from_Si_to_its_4_nearest_N_Å": [1.767, 1.774, 1.781]}, "charge_-1": {"change_in_formation_energy_meV": [56, 0, -68], "mean_distance_from_Si_to_its_3_nearest_N_Å": [1.801, 1.803, 1.806]}, "(+1/-1)_above_the_valence_band_eV": [5.595, 5.534, 5.466]}, "biaxial_strain_on_(0 0 1)": {"strain_%": [-2.0, -1.0, 0.0, 1.0, 2.0], "stress_GPa": [-10.51, -5.05, 0.0, 4.65, 8.92], "volume_change_per_unit_strain": 1.42, "band_gap_eV": [6.014, 5.84, 5.623, 5.405, 5.189], "rise_of_the_valence_top_beyond_its_mean_slope_meV": [28, -2, 0, -4, -15], "charge_+1": {"change_in_formation_energy_meV": [-325, -178, 0, 170, 332], "the_same_at_the_conduction_band_meV": [67, 39, 0, -47, -101], "mean_distance_from_Si_to_its_4_nearest_N_Å": [1.76, 1.767, 1.774, 1.781, 1.788]}, "charge_-1": {"change_in_formation_energy_meV": [91, 84, 0, -123, -273], "mean_distance_from_Si_to_its_3_nearest_N_Å": [1.817, 1.812, 1.803, 1.801, 1.803]}, "(+1/-1)_above_the_valence_band_eV": [5.742, 5.665, 5.534, 5.387, 5.231], "notes": ["At +2%, (+1/-1) lies in the conduction band, so the charge -1 isn't stable in the gap there, though the supercell holds it."]}, "uniaxial_stress_along_[1 0 0]_unless_another_is_named": {"strain_%": [-1.0, 0.0, 1.0], "stress_GPa": [-3.53, 0.0, 3.35], "volume_change_per_unit_strain": 0.51, "band_gap_eV": [5.698, 5.623, 5.544], "charge_+1": {"change_in_formation_energy_meV": [-62, 0, 62], "the_same_at_the_conduction_band_meV": [14, 0, -17], "mean_distance_from_Si_to_its_4_nearest_N_Å": [1.772, 1.774, 1.777]}, "charge_-1": {"direction": ["[0 1 0]", null, "[1 0 0]"], "change_in_formation_energy_meV": [10, 0, -58], "mean_distance_from_Si_to_its_3_nearest_N_Å": [1.797, 1.803, 1.798]}, "(+1/-1)_above_the_valence_band_eV": [5.57, 5.534, 5.474]}}, "run_times": ["HSE06 relaxation and search for lower states of the perfect supercell, in the DFT code (160 atoms): 27 s on one H200.", "HSE06 relaxation and search for lower states, in the DFT code, 2 runs (160 atoms): 24 s each on one H200.", "HSE06 relaxations and searches for lower states under strain of the perfect supercell, in the DFT code, 3 runs (160 atoms): 37 to 61 s each on one H200.", "HSE06 relaxations and searches for lower states under strain, in the DFT code, 2 runs (160 atoms): 125 to 145 s each on one H200.", "HSE06 relaxations and searches for lower states under strain of the perfect supercell, in the DFT code (160 atoms): 39 s on one H100.", "DD-r²SCAN relaxation and search for lower states of the perfect supercell, in the DFT code (160 atoms): 27 s on one H200.", "DD-r²SCAN relaxation and search for lower states, in the DFT code (160 atoms): 29 s on one H100.", "DD-r²SCAN relaxation and search for lower states, in the DFT code (160 atoms): 41 s on one H200.", "r²SCAN relaxation and search for lower states of the perfect supercell, in the DFT code (160 atoms): 79 s on 8 vCPUs (AMD EPYC).", "r²SCAN relaxation and search for lower states, in the DFT code, 2 runs (160 atoms): 76 s each on 8 vCPUs (AMD EPYC)."]}